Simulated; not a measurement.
{"formula": "PdPtSi", "space_group": "Pnma", "property": "a calculation that gave no result", "of": {"calculation": "a search for hops in a learned potential", "settings": {"ion": "Pd", "by": "vacancy"}}, "method": {"name": "a search for hops in a learned potential, for the crystal as relaxed in r²SCAN", "program": "UPET 0.3.1, and the DFT code"}, "structure": {"cell": {"a": 6.424, "b": 3.751, "c": 7.224}, "sites": [["Pd", "4c", 0.029, 0.25, 0.1544], ["Pt", "4c", 0.1401, 0.25, 0.5747], ["Si", "4c", 0.2576, 0.25, 0.8812]], "relaxed_in": "r²SCAN", "starting_structure": "a guess, made by putting other elements into another crystal's structure, and relaxing or resizing it with learned potentials"}, "ground_state": {"method": "r²SCAN", "program": "dft", "energy_above_hull_meV_per_atom": 0, "magnetic_order": "none"}, "notes_on_the_results": {"notes": ["No barrier is given for Pd by vacancies, since the lowest path that was found between Pd's own sites needs a hop of 2.94 Å, while Si's lie 2.46 Å from them, so that a cycle of jumps through those, which isn't tried, may be lower. So DFT had no sound path to calculate. The search ran in the learned potential PET-MAD, in a supercell of 48 atoms that repeats every 9.7 Å, with the crystal's lattice held. The vacancy and its saddles were then relaxed again in a cell of 288 atoms (16.5 Å), whose energies are given. Energies are counted from the vacancy's lowest form. The lowest hops are one of 2.94 Å, with its saddle at 1.13 eV; one of 3.50 Å in the ac plane, at 1.74 eV; one of 3.75 Å along b, at 2.33 eV. Of 4 candidate hops, 3 were followed to a saddle. As the potential relaxes them, without DFT, the hops that it followed to a saddle cross the crystal along b at 1.13 eV, which fails a check and may be far off. That figure doesn't count as a value. Every barrier, place, length and energy here, but the perfect crystal's, comes from structures that the learned potential relaxed and DFT didn't. Within one search, any second potential only recalculates the energies, with no atom moved, and its figures aren't given here."]}, "run_times": {"this_calculation": ["The learned potential PET-MAD, relaxations and nudged elastic bands for a vacancy's hops, then single points of the smaller cell in PET-OMat (47 atoms, at least 3 paths, minima and saddles relaxed again with 287 atoms): 5.8 min on 16 vCPUs (AMD EPYC)."]}}